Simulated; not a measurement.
{"series": "Wet etching by water, helped by NH₃, with 3 further water molecules: Ge–H, with H or SiH₃ on the centre", "what_changes": "the number of SiH₃ groups on the centre", "about": "These values are gathered from the members' own records, and the series may have further members that aren't given here. A pair of members is compared in the methods that have both. The methods disagree on it if two put it in opposite orders, each by more than any stated margin, and it's otherwise too close to tell if one is within that margin. Signs are counted likewise. A percentage is null where the mean size is within the margin. Agreement between methods doesn't show that they're right.", "quantities": [{"quantity": "the free-energy barrier at 25 °C, in kJ/mol, as the largest rise from the separate reactants, their complex or an intermediate", "methods_and_checks": ["Each cluster is a free molecule, whose name gives the bond that breaks after a dash, or as atoms 1 and 2 of its SMILES, and one step's rate isn't a film's etch rate. The functionals' values are def2-TZVPD single points by PySCF 2.15.1, in SMD water unless another continuum is named, on B3LYP-D4's structures, which a learned potential proposed, and with B3LYP-D4's vibrations. Any CCSD(T) is Psi4 1.11's DLPNO, with MP2's correction to the basis limit and ωB97M-V's solvation. The separate reactants are the cluster alone, and the etchant with its waters, each at 1 mol/L but for water, which is pure. Every method's barrier is along the path whose top is the lowest found by ωB97M-V, though it may start from a minimum beside that path, and every method's highest free energy is on that same path, which needn't be the lowest by the other methods. These calculations missed their check against measurements. ωB97M-V's barriers are 13 kJ/mol (17%) off on average for molecules in water, and order 49 of 53 clearly different pairs rightly, but its differences are about as far off as the measured ones are large. Against films' etch rates it's 27 kJ/mol (30%) off for Si, Ge and their compounds, and 44 (54%) too low for metals' oxides. It orders only 24 of 35 clear pairs of films rightly, and wrongly makes nitride faster than silica in dilute HF, and Ge slower than Si in H₂O₂.", "Water's own path also runs in such a bath, so a barrier above water's doesn't mean that this etchant slows the step."], "members": [{"member": "GeH₃–H", "note": "Direct.", "ωB97M-V": 151.0, "PBE0-D3(BJ)": 137.3, "r²SCAN-D4": 127.7, "LC-ωPBE-D3(BJ)": 150.5, "CCSD(T)": 165.1, "ωB97M-V in C-PCM": 153.0}, {"member": "GeH₂(SiH₃)–H", "note": "Direct.", "ωB97M-V": 146.8, "PBE0-D3(BJ)": 136.2, "r²SCAN-D4": 128.4, "LC-ωPBE-D3(BJ)": 145.2, "ωB97M-V in C-PCM": 156.2}, {"member": "GeH(SiH₃)₂–H", "note": "Direct.", "ωB97M-V": 146.5, "PBE0-D3(BJ)": 135.3, "r²SCAN-D4": 127.0, "LC-ωPBE-D3(BJ)": 144.9, "ωB97M-V in C-PCM": 150.6}, {"member": "Ge(SiH₃)₃–H", "note": "Direct.", "ωB97M-V": 147.7, "PBE0-D3(BJ)": 134.0, "r²SCAN-D4": 126.3, "LC-ωPBE-D3(BJ)": 144.9, "ωB97M-V in C-PCM": 155.7}], "agreement": {"margin": 4.0, "all methods": {"on_each_member's_sign": {"agree": 4, "disagree": 0}, "on_each_pair's_order": {"agree": 0, "disagree": 0, "too_close_to_tell": 6}}, "PBE0-D3(BJ) against ωB97M-V": {"on_each_member's_sign": {"agree": 4, "disagree": 0}, "on_each_pair's_order": {"agree": 0, "disagree": 0, "too_close_to_tell": 6}, "mean_difference": -12.3, "mean_absolute_difference_as_percent_of_the_mean_size": 8.3, "mean_absolute_difference_in_changes_between_members_as_percent_of_their_mean_size": null}, "r²SCAN-D4 against ωB97M-V": {"on_each_member's_sign": {"agree": 4, "disagree": 0}, "on_each_pair's_order": {"agree": 0, "disagree": 0, "too_close_to_tell": 6}, "mean_difference": -20.6, "mean_absolute_difference_as_percent_of_the_mean_size": 14.0, "mean_absolute_difference_in_changes_between_members_as_percent_of_their_mean_size": null}, "LC-ωPBE-D3(BJ) against ωB97M-V": {"on_each_member's_sign": {"agree": 4, "disagree": 0}, "on_each_pair's_order": {"agree": 2, "disagree": 0, "too_close_to_tell": 4}, "mean_difference": -1.62, "mean_absolute_difference_as_percent_of_the_mean_size": 1.1, "mean_absolute_difference_in_changes_between_members_as_percent_of_their_mean_size": null}, "ωB97M-V in C-PCM against ωB97M-V": {"on_each_member's_sign": {"agree": 4, "disagree": 0}, "on_each_pair's_order": {"agree": 0, "disagree": 0, "too_close_to_tell": 6}, "mean_difference": 5.87, "mean_absolute_difference_as_percent_of_the_mean_size": 4.0, "mean_absolute_difference_in_changes_between_members_as_percent_of_their_mean_size": null}}}, {"quantity": "the path's highest free energy above the separate reactants at 25 °C, in kJ/mol", "methods_and_checks": ["Each cluster is a free molecule, whose name gives the bond that breaks after a dash, or as atoms 1 and 2 of its SMILES, and one step's rate isn't a film's etch rate. The functionals' values are def2-TZVPD single points by PySCF 2.15.1, in SMD water unless another continuum is named, on B3LYP-D4's structures, which a learned potential proposed, and with B3LYP-D4's vibrations. Any CCSD(T) is Psi4 1.11's DLPNO, with MP2's correction to the basis limit and ωB97M-V's solvation. The separate reactants are the cluster alone, and the etchant with its waters, each at 1 mol/L but for water, which is pure. Every method's barrier is along the path whose top is the lowest found by ωB97M-V, though it may start from a minimum beside that path, and every method's highest free energy is on that same path, which needn't be the lowest by the other methods. These calculations missed their check against measurements. ωB97M-V's barriers are 13 kJ/mol (17%) off on average for molecules in water, and order 49 of 53 clearly different pairs rightly, but its differences are about as far off as the measured ones are large. Against films' etch rates it's 27 kJ/mol (30%) off for Si, Ge and their compounds, and 44 (54%) too low for metals' oxides. It orders only 24 of 35 clear pairs of films rightly, and wrongly makes nitride faster than silica in dilute HF, and Ge slower than Si in H₂O₂.", "Water's own path also runs in such a bath, so a barrier above water's doesn't mean that this etchant slows the step."], "members": [{"member": "GeH₃–H", "ωB97M-V": 151.0, "PBE0-D3(BJ)": 137.3, "r²SCAN-D4": 127.7, "LC-ωPBE-D3(BJ)": 150.5, "CCSD(T)": 165.1, "ωB97M-V in C-PCM": 153.0}, {"member": "GeH₂(SiH₃)–H", "ωB97M-V": 146.8, "PBE0-D3(BJ)": 136.2, "r²SCAN-D4": 128.4, "LC-ωPBE-D3(BJ)": 145.2, "ωB97M-V in C-PCM": 156.2}, {"member": "GeH(SiH₃)₂–H", "ωB97M-V": 146.5, "PBE0-D3(BJ)": 135.3, "r²SCAN-D4": 127.0, "LC-ωPBE-D3(BJ)": 144.9, "ωB97M-V in C-PCM": 150.6}, {"member": "Ge(SiH₃)₃–H", "ωB97M-V": 147.7, "PBE0-D3(BJ)": 134.0, "r²SCAN-D4": 126.3, "LC-ωPBE-D3(BJ)": 144.9, "ωB97M-V in C-PCM": 155.7}], "agreement": {"margin": 4.0, "all methods": {"on_each_member's_sign": {"agree": 4, "disagree": 0}, "on_each_pair's_order": {"agree": 0, "disagree": 0, "too_close_to_tell": 6}}, "PBE0-D3(BJ) against ωB97M-V": {"on_each_member's_sign": {"agree": 4, "disagree": 0}, "on_each_pair's_order": {"agree": 0, "disagree": 0, "too_close_to_tell": 6}, "mean_difference": -12.3, "mean_absolute_difference_as_percent_of_the_mean_size": 8.3, "mean_absolute_difference_in_changes_between_members_as_percent_of_their_mean_size": null}, "r²SCAN-D4 against ωB97M-V": {"on_each_member's_sign": {"agree": 4, "disagree": 0}, "on_each_pair's_order": {"agree": 0, "disagree": 0, "too_close_to_tell": 6}, "mean_difference": -20.6, "mean_absolute_difference_as_percent_of_the_mean_size": 14.0, "mean_absolute_difference_in_changes_between_members_as_percent_of_their_mean_size": null}, "LC-ωPBE-D3(BJ) against ωB97M-V": {"on_each_member's_sign": {"agree": 4, "disagree": 0}, "on_each_pair's_order": {"agree": 2, "disagree": 0, "too_close_to_tell": 4}, "mean_difference": -1.62, "mean_absolute_difference_as_percent_of_the_mean_size": 1.1, "mean_absolute_difference_in_changes_between_members_as_percent_of_their_mean_size": null}, "ωB97M-V in C-PCM against ωB97M-V": {"on_each_member's_sign": {"agree": 4, "disagree": 0}, "on_each_pair's_order": {"agree": 0, "disagree": 0, "too_close_to_tell": 6}, "mean_difference": 5.87, "mean_absolute_difference_as_percent_of_the_mean_size": 4.0, "mean_absolute_difference_in_changes_between_members_as_percent_of_their_mean_size": null}}}]}